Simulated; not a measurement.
{"formula": "Cs2SnO2", "space_group": "P2_12_12_1", "property": "band gap", "method": {"name": "HSE06, without phonons or spin–orbit coupling, but for the values that name the coupling", "program": "dft", "known_error": "In our tests on 31 oxides and halides of Zn, Cd, Ga, In, Ge, Sn or Sb, HSE06's gap was nearly always narrower than the measured one, by 0.55 eV on average."}, "notes": ["HSE06's band edges were sought on its k-mesh, at points where the ground state's bands lie at or near their edges, and where its own levels pointed to a narrower gap. So a place that symmetry doesn't fix is usually taken from those bands, and is only rough.", "The change that spin–orbit coupling makes to the gap is from HSE06 made self-consistent with it.", "Coordinates of k are in the reciprocal axes of the conventional cell."], "values": {"band_gap_eV": 2.86, "gap_type": "indirect, but nearly direct", "valence_top_at": "Γ", "conduction_bottom_at": "near k = (0, 0, 0.22)", "least_direct_gap_eV": 2.88, "least_direct_gap_at": "Γ", "band_gap_with_spin_orbit_eV": 2.83, "least_direct_gap_with_spin_orbit_eV": 2.86}, "structure": {"cell": {"a": 5.919, "b": 7.734, "c": 11.695}, "sites": [["Cs", "4a", 0.0064, 0.1445, 0.2392], ["Cs", "4a", 0.0095, 0.6047, 0.5874], ["Sn", "4a", 0.0027, 0.1153, 0.5583], ["O", "4a", 0.0185, 0.9239, 0.4437], ["O", "4a", 0.1682, 0.7923, 0.0444]], "relaxed_in": "r²SCAN+rVV10", "starting_structure": "a guess, made by putting other elements into another crystal's structure, and relaxing or resizing it with learned potentials"}, "ground_state": {"method": "r²SCAN+rVV10", "program": "dft", "energy_above_hull_meV_per_atom": 0, "band_gap_eV": 2.33, "band_gap_with_spin_orbit_eV": 2.3, "magnetic_order": "none"}, "notes_on_the_results": {"notes": ["At their nearest, the two edges' k-points lie 0.12 Å⁻¹ apart."]}, "run_times": {"this_property": ["HSE06 single point with band energies (20 atoms, 16 k-points, bands at 6 k-points): 38 s on 32 vCPUs (Intel Xeon).", "HSE06 single point with band energies (20 atoms, 8 k-points, bands at 1 k-point): 14 s on 16 vCPUs (AMD EPYC).", "HSE06+SOC single point with band energies (20 atoms, 8 k-points, bands at 1 k-point): 2.1 min on 32 vCPUs (Intel Xeon).", "Together these used 92 vCPU-minutes."]}}